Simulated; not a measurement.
{"formula": "Be3(PO4)2", "space_group": "C2/c", "property": "Bader charges", "method": {"name": "r²SCAN, with Bader's analysis of the density", "program": "our DFT code", "known_error": "In our tests on over 100 crystals, our DFT code's and VASP's mean charges of an element differed by 0.01 e in the median, and by about 0.3 e at most, in perchlorates, where our DFT code's match a calculation with all the electrons."}, "notes": ["A Bader charge is not an oxidation state: in a salt it's usually smaller, and in an alloy it also counts how the atoms share the space.", "Our own script averages the atoms' charges, and gives any maximum of the density on a bond between two like atoms of a non-metal or metalloid to those atoms.", "The remaining notes are on the crystal's structure and ground state.", "The gap in r²SCAN is typically 20 to 30% too narrow, by our tests."], "structure": {"cell": {"a": 7.579, "b": 5.056, "c": 13.548, "beta": 104.61}, "sites": [["Be", "4e", 0, 0.06, 0.25], ["Be", "8f", 0.0344, 0.3281, 0.0623], ["P", "8f", 0.2098, 0.144, 0.6281], ["O", "8f", 0.0859, 0.2652, 0.3515], ["O", "8f", 0.0963, 0.3612, 0.5578], ["O", "8f", 0.1559, 0.1224, 0.7277], ["O", "8f", 0.1833, 0.1117, 0.069]], "relaxed_in": "r²SCAN", "starting_structure": "a guess, made by putting other elements into another crystal's structure, and relaxing or resizing it with learned potentials"}, "values": {"mean_charges_e": {"Be": 1.77, "P": 3.91, "O": -1.64}, "mean_basin_volumes_Å3": {"Be": 1.4, "P": 2.7, "O": 14.5}}, "ground_state": {"method": "r²SCAN", "program": "our DFT code", "energy_above_hull_meV_per_atom": 0, "magnetic_order": "none"}, "run_times": {"this_property": ["Our DFT code, r²SCAN single point with Bader charges (26 atoms, 160 k-points): 16 s on 16 vCPUs (AMD EPYC)."]}}